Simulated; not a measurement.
{"formula": "Zn4NiSe5", "space_group": "P1", "property": "effective masses", "method": {"name": "r²SCAN without spin–orbit coupling or phonons, as the bare bands' conductivity masses, averaged over each edge's carriers at 300 K", "program": "The DFT code and BoltzTraP2 26.3.1", "known_error": "We have no test on magnets, whose masses depend strongly on the functional."}, "notes": ["A carrier's mass is the harmonic mean over directions.", "The distance to the next band is the least at one k-point, among the states within 0.1 eV of the edge.", "The moments are held in their order, which a real crystal may have lost at 300 K. Another order, even of nearly the same energy, can halve or double a heavy mass.", "The remaining notes are on the crystal's structure and ground state.", "r²SCAN can choose the wrong magnetic order, or give one to a crystal that really has none."], "caution": "Some of these results are doubtful; see the notes after them.", "structure": {"cell": {"a": 3.981, "b": 6.855, "c": 8.886, "alpha": 74.44, "beta": 78.04, "gamma": 74.89}, "sites": [["Zn", "1a", 0, 0, 0], ["Zn", "1a", 0.2065, 0.4008, 0.1955], ["Zn", "1a", 0.4155, 0.792, 0.4062], ["Zn", "1a", 0.6338, 0.1899, 0.6], ["Ni", "1a", 0.7809, 0.5853, 0.8073], ["Se", "1a", 0.0375, 0.2532, 0.7467], ["Se", "1a", 0.1904, 0.6549, 0.9414], ["Se", "1a", 0.4077, 0.0469, 0.1525], ["Se", "1a", 0.6151, 0.4464, 0.3476], ["Se", "1a", 0.824, 0.8356, 0.5599]], "relaxed_in": "r²SCAN", "starting_structure": "a guess, made by putting other elements into another crystal's structure, and relaxing or resizing it with learned potentials"}, "values": {"electron_mass_mₑ": 2.8, "electron_masses_by_direction_mₑ": {"at 18° from the normal to the bc plane": 1.6, "at 15° from b": 2.3, "normal to the ab plane": 28}, "electron_density_of_states_mass_mₑ": 3.3, "effective_density_of_conduction_states_at_300_K_per_cm3": 1.5e+20, "distance_to_the_next_conduction_band_of_its_spin_eV": 0.08, "hole_mass_mₑ": 0.41, "hole_masses_by_direction_mₑ": {"at 33° from the normal to the bc plane": 0.17, "at 8° from [110]": 0.8, "at 15° from [1−11]": 3.0}, "hole_density_of_states_mass_mₑ": 0.7, "effective_density_of_valence_states_at_300_K_per_cm3": 1.5e+19, "distance_to_the_next_valence_band_of_its_spin_eV": 0.45}, "ground_state": {"method": "r²SCAN", "program": "dft", "energy_above_hull_meV_per_atom": 44, "magnetic_order": "antiferromagnetic"}, "notes_on_the_results": {"notes": ["The gap of these bands, 0.46 eV, is well under HSE06's, 1.84, but HSE06 can overstate the gaps of such compounds, so either may be the nearer.", "The real crystal may be a metal, without these band edges.", "The magnetic cell is twice as large as the crystal's primitive cell. That folds the bands, so the next band can be the same one, brought from another wavevector.", "The remaining notes are on the crystal's structure and ground state.", "The crystal's relaxation began in space group Cm with 10 atoms in the primitive cell, and didn't keep that symmetry.", "Without a U, the gap in r²SCAN of a compound with moments on an open d shell can be several times too narrow."]}, "run_times": {"this_property": ["r²SCAN single point with band energies, 5 runs (20 atoms, 96 k-points, spin-polarised): from 90 s (bands at 62 k-points) to 5.7 min (bands at 320 k-points) on 16 vCPUs (AMD EPYC), summing to 20 min.", "BoltzTraP2, band interpolation and Boltzmann transport (20 atoms, 6 bands, 593 irreducible k-points): 7 s on 4 vCPUs (AMD EPYC).", "Together these used 5.4 vCPU-hours."]}}